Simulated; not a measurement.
{"formula": "Ra2PbSe3", "space_group": "Immm", "property": "band gap", "method": {"name": "HSE06, without phonons or spin–orbit coupling, but for the values that name the coupling", "program": "dft", "known_error": "In our tests on 56 compounds of Tl, Pb or Bi, HSE06 without spin–orbit coupling missed the measured gap by 0.5 eV on average, and was usually too wide."}, "notes": ["The change that spin–orbit coupling makes to the gap is from HSE06 made self-consistent with it.", "In our tests on 16 gaps under 4 eV, HSE06 with the coupling was 0.2 eV narrower than measured on average, and it can be 1 eV narrower in an ionic crystal.", "Coordinates of k are in the reciprocal axes of the conventional cell.", "The remaining notes are on the crystal's structure and ground state.", "Nearly all the compounds of Ra from which the hull is built are copies of like elements' compounds, so a missing competing phase is likelier than usual."], "values": {"band_gap_eV": 2.51, "gap_type": "direct", "valence_top_at": "zone-boundary point k = (0.5, 0.5, 0)", "conduction_bottom_at": "zone-boundary point k = (0.5, 0.5, 0)", "least_direct_gap_eV": 2.51, "band_gap_with_spin_orbit_eV": 2.14, "gap_type_with_spin_orbit": "indirect, but nearly direct", "least_direct_gap_with_spin_orbit_eV": 2.16}, "structure": {"cell": {"a": 4.65, "b": 6.613, "c": 13.978}, "sites": [["Ra", "4i", 0, 0, 0.3328], ["Pb", "2a", 0, 0, 0], ["Se", "2d", 0.5, 0, 0.5], ["Se", "4j", 0.5, 0, 0.154]], "relaxed_in": "r²SCAN+rVV10", "starting_structure": "a guess, made by putting other elements into another crystal's structure, with its cell estimated from like compounds, by learned potentials and a fit to DFT's volumes"}, "ground_state": {"method": "r²SCAN+rVV10", "program": "dft", "energy_above_hull_meV_per_atom": 35, "band_gap_eV": 2.19, "band_gap_with_spin_orbit_eV": 1.8, "magnetic_order": "none"}, "run_times": {"this_property": ["HSE06 single point with band energies, 2 runs (6 atoms): 10 s (16 k-points, bands at 1 k-point) and 26 s (48 k-points, bands at 5 k-points) on 16 vCPUs (Intel Xeon).", "HSE06+SOC single point with band energies (6 atoms, 16 k-points, bands at 1 k-point): 2.7 min on 32 vCPUs (Intel Xeon).", "Together these used 95 vCPU-minutes."]}}